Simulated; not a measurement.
{"material": "Fm-3m NiSi₂(110) on P6₃mc AlN(11-20)", "family": "metals on semiconductors and insulators", "design": {"substrate": "AlN", "film": "NiSi2", "fit": 1}, "method": "One abrupt interface between two stoichiometric slabs in vacuum, at 0 K, with the film strained to the substrate. Indices are on the axes of each space group's standard setting. Each crystal was relaxed beforehand in r²SCAN+rVV10 in VASP. The learned potential PET-MAD ranked its faces and endings, and with D3 chose the arrangement, and but for magnetic metals and some other magnets set the film's thinning and inner displacements and each slab's far face, which DFT holds as they are. r²SCAN+rVV10 in our DFT code (PAW, 480 eV, dipole correction) relaxed up to 6 Å on each side of the interface, and the same atoms of each slab alone, for up to three pairs of endings. The values are those of the pair with the highest work of separation less the cost of its two cuts, which is the potential's less what the bare slabs gain in DFT. Band edges are those of the unstrained bulk crystals in HSE06, plus any spin–orbit shift from r²SCAN in VASP, lined up by the atoms' potentials in each slab's middle, and followed to the interface along any field there.", "check_against_measurements": {"summary": "The barriers were compared with published measurements on 249 pairs, whatever face was measured and with a pair's two barriers related by its measured gap, and were 0.45 eV off for electrons and 0.53 for holes (root mean square), with the largest misses on wide gaps. Their differences between two substrates under one metal beat predicting none, though for electrons only narrowly without the gaps of over 5 eV, but those between two metals on one substrate didn't: they were 0.44 eV off against 0.38, though 70% of those measured at 0.2 eV or more had the right sign. The works were compared with those of 62 pairs, mostly from liquid drops on ceramics or glass and then raised by 28% (the median by which the solid metals' calculated surface energies exceed their liquids' measured surface tensions), and were 0.76 J/m² too high on average, most of all on nitrides, SiC and diamond, and their differences were worse than predicting none (1.04 against 0.54 J/m²). The dipole is unchecked. Where two metals' barriers were calculated to differ by 0.65 eV or more, the measured difference was typically a third of that, so a ranking of metals is the calculation's, and may not hold in real contacts. The 25 electron barriers that were calculated at 0.6 eV or less, with 1.5 eV or more for holes, were 0.5 eV too low on average. About a fifth of the library was added after this comparison: most of its magnets, ordered alloys and semimetals, every crystal of over 24 atoms, and those with Pr, Nd or a noble gas. Eleven electron barriers with those metals, seven of them Cr's, were then 0.77 eV off, or 0.43 without Cr on BN, which was 2.2 eV too low. Three more were stopped unfinished.", "properties": {"electron barrier": {"bar": "missed, with an error in a change of substrate of 0.63 eV, against a bar of 0.40 and 1.31 for predicting no change", "least_change_taken_as_resolved": "0.65 eV"}, "hole barrier": {"bar": "missed, with an error in a change of substrate of 0.80 eV, against a bar of 0.40 and 1.71 for predicting no change", "least_change_taken_as_resolved": "0.8 eV"}}, "failed": {"a barrier's change between two metals on one substrate": "an error of 0.44 eV, against a bar of 0.40 and 0.38 for predicting no change", "work of separation": "an error in a change of 1.04 J/m², against a bar of 0.45 and 0.54 for predicting no change"}}, "known_limit": "Against measurements of liquid metals on crystals with a gap, this method's works of separation did worse than predicting no change. They are those of ideal, clean faces, and can be many times the measured ones, above all on diamond, SiC and nitrides.", "warnings": ["Nothing tests how far the two crystals would react in time, or whether this interface could be grown. Other faces, endings or oxygen contents can give very different values."], "substrate": {"formula": "AlN", "space_group": "P6_3mc", "lattice_lengths_A": [3.102, 3.102, 4.972], "face": "(11-20)", "cells_in_the_ending": 1, "outer_planes_before_relaxing": "Al₂N₂, Al₂N₂ at 1.6 Å", "on_the_relaxed_bare_face": "each element's outermost atom lies at a depth of 0.0 Å for N and 0.2 Å for Al", "hse06_gap_eV": 5.64, "r2scan_rvv10_gap_without_spin_orbit_coupling_eV": 4.88, "spin_orbit_coupling_included": false, "bare_ionisation_energy_eV": 6.84, "bare_electron_affinity_eV": 1.2}, "film": {"formula": "NiSi2", "space_group": "Fm-3m", "lattice_lengths_A": [5.375, 5.375, 5.375], "face": "(110)", "cells_in_the_ending": 1, "outer_planes_before_relaxing": "NiSi₂, NiSi₂ at 1.9 Å", "on_the_relaxed_bare_face": "each element's outermost atom lies at a depth of 0.0 Å for Si and 0.1 Å for Ni", "note": "The lattice lengths are the unstrained crystal's, and the bare levels the strained film's.", "bare_work_function_eV": 4.66}, "fit": "4 cells of NiSi₂(110) on 3 of AlN(11-20), with [001] along [1-100], in 80.1 Å² and 228 atoms; the film is strained by −0.1% and −1.9% in the plane and +0.9% along its normal", "values": {"electron_barrier_eV": 1.94, "hole_barrier_eV": 3.7, "work_of_separation_J_per_m2": 1.8, "shortest_distance_across_A": 1.83, "interface_dipole_eV": 1.52}, "standard_errors": {}, "definitions": {"electron_barrier_eV": "The substrate's conduction edge less the Fermi level.", "hole_barrier_eV": "The Fermi level less the substrate's valence edge.", "work_of_separation_J_per_m2": "The energy to part the interface into two relaxed slabs, with the film still strained.", "shortest_distance_across_A": "The shortest distance between an atom of the substrate and one of the film.", "interface_dipole_eV": "How far joining raises the film's levels against the substrate's, from where a common vacuum level puts them."}, "search": ["the learned potential PET-MAD, with D3's dispersion, relaxed 32 placings, and has a work of separation of 1.84 J/m² for this one", "AlN ends, before relaxing and in one cell of its face, in Al₂N₂, Al₂N₂ at 1.6 Å", "NiSi₂ ends, before relaxing and in one cell of its face, in NiSi₂, NiSi₂ at 1.9 Å"], "other_endings": [], "bonding": "shortest distance across 1.83 Å (Si–N, the film's atom first); contacts within 1.17 times their covalent radii and 0.7 Å of both atoms' shortest: Si–N 7.5 per nm² at 1.83–1.90 Å, Si–Al 5.0 per nm² at 2.35–2.40 Å, Ni–Al 5.0 per nm² at 2.42–2.49 Å", "structure": {"cell_A": [[0.0, 5.372, 0.0], [-14.915, 0.0, 0.0], [0.0, 0.0, 44.8]], "symbols": "Al Al N N Al Al N N Al Al N N Al Al N N Al Al N N Al Al N N Al Al N N Al Al N N Al Al N N Al Al N N Al Al N N Al Al N N Al Al N N Al Al N N Al Al N N Al Al N N Al Al N N Al Al N N Al Al N N Al Al N N Al Al N N Al Al N N Al Al N N Al Al N N Al Al N N Al Al N N Al Al N N Al Al N N Al Al N N Al Al N N Al Al N N Al Al N N Al Al N N Al Al N N Al Al N N Al Al N N Ni Si Si Ni Si Si Ni Si Si Ni Si Si Ni Si Si Ni Si Si Ni Si Si Ni Si Si Ni Si Si Ni Si Si Ni Si Si Ni Si Si Ni Si Si Ni Si Si Ni Si Si Ni Si Si Ni Si Si Ni Si Si Ni Si Si Ni Si Si Ni Si Si Ni Si Si Ni Si Si Ni Si Si Ni Si Si Ni Si Si Ni Si Si Ni Si Si", "substrate_atoms": 144, "positions_from_the_learned_potential_A": [[-5.07, 0.73, 7.39], [-7.56, 4.64, 7.38], [-6.84, 0.9, 7.22], [-9.32, 4.48, 7.22], [-4.97, 3.57, 8.7], [-7.46, 1.8, 8.7], [-6.87, 3.58, 8.73], [-9.35, 1.79, 8.74], [-4.98, 0.89, 10.31], [-7.47, 4.48, 10.31], [-6.88, 0.91, 10.29], [-9.37, 4.47, 10.29], [-4.98, 3.58, 11.85], [-7.47, 1.79, 11.85], [-6.88, 3.58, 11.84], [-9.36, 1.79, 11.84], [-4.98, 0.9, 13.39], [-7.47, 4.48, 13.39], [-6.88, 0.9, 13.39], [-9.36, 4.48, 13.39], [-4.98, 3.58, 14.94], [-7.47, 1.79, 14.94], [-6.88, 3.58, 14.94], [-9.36, 1.79, 14.94], [-4.98, 0.9, 16.49], [-7.47, 4.48, 16.49], [-6.88, 0.9, 16.49], [-9.36, 4.48, 16.49], [-4.98, 3.58, 18.04], [-7.47, 1.79, 18.04], [-6.88, 3.58, 18.04], [-9.36, 1.79, 18.04], [-4.98, 0.89, 19.58], [-7.47, 4.48, 19.59], [-6.87, 0.9, 19.61], [-9.36, 4.49, 19.6], [-4.99, 3.58, 21.11], [-7.48, 1.81, 21.12], [-6.88, 3.6, 21.18], [-9.36, 1.83, 21.12], [-5.04, 0.88, 22.66], [-7.47, 4.5, 22.74], [-6.92, 0.92, 22.7], [-9.36, 4.54, 22.68], [-4.81, 3.6, 24.16], [-7.5, 1.84, 24.23], [-6.75, 3.58, 24.28], [-9.4, 1.98, 24.14], [-0.1, 0.73, 7.39], [-2.59, 4.64, 7.38], [-1.86, 0.9, 7.22], [-4.35, 4.48, 7.22], [-14.91, 3.57, 8.7], [-2.48, 1.8, 8.7], [-1.89, 3.58, 8.73], [-4.38, 1.79, 8.74], [-0.01, 0.89, 10.31], [-2.49, 4.48, 10.31], [-1.91, 0.91, 10.29], [-4.39, 4.47, 10.29], [-0.01, 3.58, 11.85], [-2.49, 1.79, 11.85], [-1.9, 3.58, 11.84], [-4.39, 1.79, 11.84], [-0.01, 0.9, 13.39], [-2.49, 4.48, 13.39], [-1.91, 0.9, 13.39], [-4.39, 4.48, 13.39], [-0.01, 3.58, 14.94], [-2.49, 1.79, 14.94], [-1.91, 3.58, 14.94], [-4.39, 1.79, 14.94], [-0.01, 0.9, 16.49], [-2.49, 4.48, 16.49], [-1.91, 0.9, 16.49], [-4.39, 4.48, 16.49], [-0.01, 3.58, 18.04], [-2.49, 1.79, 18.04], [-1.91, 3.58, 18.04], [-4.39, 1.79, 18.04], [-0.01, 0.89, 19.59], [-2.5, 4.47, 19.57], [-1.91, 0.88, 19.6], [-4.39, 4.48, 19.59], [-0.02, 3.56, 21.12], [-2.5, 1.77, 21.12], [-1.9, 3.55, 21.12], [-4.4, 1.79, 21.16], [-0.01, 0.87, 22.74], [-2.48, 4.44, 22.64], [-1.91, 0.84, 22.68], [-4.36, 4.5, 22.64], [-0.05, 3.53, 24.23], [-2.62, 1.65, 24.17], [-1.95, 3.39, 24.14], [-4.53, 1.77, 24.27], [-10.05, 0.73, 7.39], [-12.53, 4.64, 7.38], [-11.81, 0.9, 7.22], [-14.29, 4.48, 7.22], [-9.94, 3.57, 8.7], [-12.43, 1.8, 8.7], [-11.84, 3.58, 8.73], [-14.32, 1.79, 8.74], [-9.95, 0.89, 10.31], [-12.44, 4.48, 10.31], [-11.85, 0.91, 10.29], [-14.34, 4.47, 10.29], [-9.95, 3.58, 11.85], [-12.44, 1.79, 11.85], [-11.85, 3.58, 11.84], [-14.33, 1.79, 11.84], [-9.95, 0.9, 13.39], [-12.44, 4.48, 13.39], [-11.85, 0.9, 13.39], [-14.34, 4.48, 13.39], [-9.95, 3.58, 14.94], [-12.44, 1.79, 14.94], [-11.85, 3.58, 14.94], [-14.34, 1.79, 14.94], [-9.95, 0.9, 16.49], [-12.44, 4.48, 16.49], [-11.85, 0.9, 16.49], [-14.34, 4.48, 16.49], [-9.95, 3.58, 18.04], [-12.44, 1.79, 18.04], [-11.85, 3.58, 18.04], [-14.34, 1.79, 18.04], [-9.96, 0.9, 19.57], [-12.44, 4.48, 19.58], [-11.85, 0.89, 19.59], [-14.33, 4.47, 19.61], [-9.96, 3.61, 21.12], [-12.45, 1.79, 21.11], [-11.86, 3.58, 21.16], [-14.34, 1.77, 21.18], [-9.94, 0.94, 22.64], [-12.5, 4.49, 22.66], [-11.82, 0.87, 22.64], [-14.38, 4.46, 22.7], [-10.07, 3.73, 24.17], [-12.26, 1.77, 24.16], [-11.98, 3.61, 24.27], [-14.2, 1.79, 24.28], [-0.29, 0.0, 37.48], [-2.15, 1.45, 37.58], [-2.15, 3.93, 37.58], [-2.15, 2.69, 35.52], [-0.29, 4.04, 35.67], [-0.29, 1.34, 35.67], [-0.29, 0.0, 33.71], [-2.15, 1.35, 33.71], [-2.15, 4.03, 33.71], [-2.15, 2.69, 31.82], [-0.29, 4.05, 31.82], [-0.29, 1.33, 31.82], [-0.27, 5.35, 29.96], [-2.16, 1.28, 29.97], [-2.16, 3.93, 29.89], [-2.15, 2.41, 27.99], [-0.34, 3.81, 28.21], [-0.22, 1.13, 27.96], [-0.15, 4.82, 26.31], [-2.09, 0.79, 26.32], [-2.15, 3.76, 25.92], [-4.01, 0.0, 37.48], [-5.88, 1.45, 37.58], [-5.88, 3.93, 37.58], [-5.88, 2.69, 35.52], [-4.02, 4.04, 35.67], [-4.01, 1.34, 35.67], [-4.02, 0.0, 33.71], [-5.88, 1.35, 33.71], [-5.88, 4.03, 33.71], [-5.88, 2.69, 31.82], [-4.02, 4.05, 31.82], [-4.02, 1.33, 31.82], [-4.03, 5.34, 29.93], [-5.87, 1.4, 29.85], [-5.88, 3.96, 29.85], [-5.87, 2.66, 27.71], [-3.96, 3.81, 28.16], [-4.05, 1.11, 27.9], [-4.1, 4.83, 26.24], [-5.42, 1.22, 25.81], [-6.3, 4.19, 25.93], [-7.74, 0.0, 37.48], [-9.61, 1.45, 37.58], [-9.61, 3.93, 37.58], [-9.61, 2.69, 35.52], [-7.74, 4.04, 35.67], [-7.74, 1.34, 35.67], [-7.75, 0.0, 33.71], [-9.61, 1.35, 33.71], [-9.61, 4.03, 33.71], [-9.61, 2.69, 31.82], [-7.75, 4.05, 31.82], [-7.75, 1.33, 31.82], [-7.73, 0.03, 29.95], [-9.62, 1.45, 29.89], [-9.62, 4.1, 29.97], [-9.61, 2.96, 27.99], [-7.68, 4.24, 27.96], [-7.8, 1.57, 28.21], [-7.61, 0.56, 26.31], [-9.61, 1.61, 25.92], [-9.54, 4.58, 26.32], [-11.47, 0.0, 37.48], [-13.34, 1.45, 37.58], [-13.33, 3.93, 37.58], [-13.34, 2.69, 35.52], [-11.47, 4.04, 35.67], [-11.47, 1.34, 35.67], [-11.48, 0.0, 33.71], [-13.34, 1.35, 33.71], [-13.34, 4.03, 33.71], [-13.34, 2.69, 31.82], [-11.47, 4.05, 31.82], [-11.47, 1.33, 31.82], [-11.49, 0.03, 29.93], [-13.34, 1.41, 29.85], [-13.32, 3.98, 29.85], [-13.33, 2.72, 27.72], [-11.51, 4.27, 27.9], [-11.42, 1.56, 28.16], [-11.55, 0.54, 26.24], [-13.76, 1.18, 25.93], [-12.88, 4.15, 25.81]], "relaxed_positions_A": [[-5.07, 0.73, 7.39], [-7.56, 4.64, 7.38], [-6.84, 0.9, 7.22], [-9.32, 4.48, 7.22], [-4.97, 3.57, 8.7], [-7.46, 1.8, 8.7], [-6.87, 3.58, 8.73], [-9.35, 1.79, 8.74], [-4.98, 0.89, 10.31], [-7.47, 4.48, 10.31], [-6.88, 0.91, 10.29], [-9.37, 4.47, 10.29], [-4.98, 3.58, 11.85], [-7.47, 1.79, 11.85], [-6.88, 3.58, 11.84], [-9.36, 1.79, 11.84], [-4.98, 0.9, 13.39], [-7.47, 4.48, 13.39], [-6.88, 0.9, 13.39], [-9.36, 4.48, 13.39], [-4.98, 3.58, 14.94], [-7.47, 1.79, 14.94], [-6.88, 3.58, 14.94], [-9.36, 1.79, 14.94], [-4.98, 0.9, 16.49], [-7.47, 4.48, 16.49], [-6.88, 0.9, 16.49], [-9.36, 4.48, 16.49], [-4.98, 3.58, 18.04], [-7.47, 1.79, 18.04], [-6.88, 3.58, 18.04], [-9.36, 1.79, 18.04], [-4.98, 0.9, 19.6], [-7.47, 4.48, 19.61], [-6.87, 0.9, 19.6], [-9.37, 4.49, 19.59], [-4.99, 3.58, 21.14], [-7.47, 1.81, 21.15], [-6.89, 3.6, 21.19], [-9.36, 1.83, 21.11], [-5.04, 0.89, 22.7], [-7.46, 4.5, 22.78], [-6.91, 0.92, 22.71], [-9.36, 4.54, 22.69], [-4.78, 3.61, 24.2], [-7.49, 1.84, 24.26], [-6.72, 3.59, 24.3], [-9.39, 1.99, 24.11], [-0.1, 0.73, 7.39], [-2.59, 4.64, 7.38], [-1.86, 0.9, 7.22], [-4.35, 4.48, 7.22], [-14.91, 3.57, 8.7], [-2.48, 1.8, 8.7], [-1.89, 3.58, 8.73], [-4.38, 1.79, 8.74], [-0.01, 0.89, 10.31], [-2.49, 4.48, 10.31], [-1.91, 0.91, 10.29], [-4.39, 4.47, 10.29], [-0.01, 3.58, 11.85], [-2.49, 1.79, 11.85], [-1.9, 3.58, 11.84], [-4.39, 1.79, 11.84], [-0.01, 0.9, 13.39], [-2.49, 4.48, 13.39], [-1.91, 0.9, 13.39], [-4.39, 4.48, 13.39], [-0.01, 3.58, 14.94], [-2.49, 1.79, 14.94], [-1.91, 3.58, 14.94], [-4.39, 1.79, 14.94], [-0.01, 0.9, 16.49], [-2.49, 4.48, 16.49], [-1.91, 0.9, 16.49], [-4.39, 4.48, 16.49], [-0.01, 3.58, 18.04], [-2.49, 1.79, 18.04], [-1.91, 3.58, 18.04], [-4.39, 1.79, 18.04], [-0.01, 0.89, 19.61], [-2.5, 4.47, 19.59], [-1.91, 0.88, 19.59], [-4.4, 4.47, 19.59], [-0.02, 3.56, 21.15], [-2.49, 1.76, 21.15], [-1.9, 3.55, 21.11], [-4.4, 1.79, 21.16], [-0.0, 0.87, 22.78], [-2.48, 4.44, 22.65], [-1.9, 0.83, 22.69], [-4.36, 4.5, 22.64], [-0.04, 3.53, 24.26], [-2.6, 1.64, 24.21], [-1.94, 3.38, 24.11], [-4.51, 1.76, 24.29], [-10.05, 0.73, 7.39], [-12.53, 4.64, 7.38], [-11.81, 0.9, 7.22], [-14.29, 4.48, 7.22], [-9.94, 3.57, 8.7], [-12.43, 1.8, 8.7], [-11.84, 3.58, 8.73], [-14.32, 1.79, 8.74], [-9.95, 0.89, 10.31], [-12.44, 4.48, 10.31], [-11.85, 0.91, 10.29], [-14.34, 4.47, 10.29], [-9.95, 3.58, 11.85], [-12.44, 1.79, 11.85], [-11.85, 3.58, 11.84], [-14.33, 1.79, 11.84], [-9.95, 0.9, 13.39], [-12.44, 4.48, 13.39], [-11.85, 0.9, 13.39], [-14.34, 4.48, 13.39], [-9.95, 3.58, 14.94], [-12.44, 1.79, 14.94], [-11.85, 3.58, 14.94], [-14.34, 1.79, 14.94], [-9.95, 0.9, 16.49], [-12.44, 4.48, 16.49], [-11.85, 0.9, 16.49], [-14.34, 4.48, 16.49], [-9.95, 3.58, 18.04], [-12.44, 1.79, 18.04], [-11.85, 3.58, 18.04], [-14.34, 1.79, 18.04], [-9.96, 0.91, 19.59], [-12.44, 4.48, 19.6], [-11.86, 0.9, 19.59], [-14.33, 4.47, 19.6], [-9.95, 3.61, 21.15], [-12.45, 1.79, 21.14], [-11.85, 3.58, 21.16], [-14.34, 1.77, 21.19], [-9.93, 0.94, 22.65], [-12.49, 4.48, 22.7], [-11.82, 0.87, 22.64], [-14.37, 4.45, 22.71], [-10.06, 3.73, 24.21], [-12.23, 1.76, 24.2], [-11.97, 3.61, 24.29], [-14.18, 1.78, 24.3], [-0.22, 0.0, 37.57], [-2.09, 1.45, 37.68], [-2.09, 3.93, 37.68], [-2.09, 2.69, 35.62], [-0.22, 4.04, 35.77], [-0.22, 1.34, 35.77], [-0.23, 0.0, 33.81], [-2.09, 1.35, 33.81], [-2.09, 4.03, 33.81], [-2.09, 2.69, 31.92], [-0.23, 4.05, 31.92], [-0.23, 1.33, 31.92], [-0.21, 5.37, 30.04], [-2.09, 1.31, 30.06], [-2.09, 3.93, 29.95], [-2.09, 2.44, 28.07], [-0.25, 3.84, 28.26], [-0.18, 1.12, 28.0], [-0.16, 4.81, 26.31], [-2.05, 0.83, 26.35], [-2.14, 3.79, 25.89], [-3.95, 0.0, 37.57], [-5.82, 1.45, 37.68], [-5.82, 3.93, 37.68], [-5.82, 2.69, 35.62], [-3.95, 4.04, 35.77], [-3.95, 1.34, 35.77], [-3.96, 0.0, 33.81], [-5.82, 1.35, 33.81], [-5.82, 4.03, 33.81], [-5.82, 2.69, 31.92], [-3.96, 4.05, 31.92], [-3.96, 1.33, 31.92], [-3.97, 5.37, 30.02], [-5.81, 1.41, 29.91], [-5.81, 3.97, 29.92], [-5.81, 2.7, 27.77], [-3.91, 3.86, 28.23], [-4.01, 1.11, 27.94], [-4.09, 4.82, 26.27], [-5.42, 1.22, 25.87], [-6.29, 4.21, 25.97], [-7.68, 0.0, 37.57], [-9.54, 1.45, 37.68], [-9.54, 3.93, 37.68], [-9.55, 2.69, 35.62], [-7.68, 4.04, 35.77], [-7.68, 1.34, 35.77], [-7.69, 0.0, 33.81], [-9.55, 1.35, 33.81], [-9.55, 4.03, 33.81], [-9.55, 2.69, 31.92], [-7.68, 4.05, 31.92], [-7.68, 1.33, 31.92], [-7.67, 0.0, 30.04], [-9.55, 1.44, 29.95], [-9.55, 4.06, 30.06], [-9.55, 2.93, 28.07], [-7.64, 4.26, 28.0], [-7.71, 1.53, 28.26], [-7.61, 0.57, 26.31], [-9.6, 1.58, 25.89], [-9.51, 4.54, 26.35], [-11.41, 0.0, 37.57], [-13.27, 1.45, 37.68], [-13.27, 3.93, 37.68], [-13.28, 2.69, 35.62], [-11.41, 4.04, 35.77], [-11.41, 1.34, 35.77], [-11.41, 0.0, 33.81], [-13.28, 1.35, 33.81], [-13.28, 4.03, 33.81], [-13.28, 2.69, 31.92], [-11.41, 4.05, 31.92], [-11.41, 1.33, 31.92], [-11.43, -0.0, 30.02], [-13.27, 1.41, 29.92], [-13.27, 3.96, 29.91], [-13.27, 2.67, 27.77], [-11.47, 4.26, 27.94], [-11.37, 1.51, 28.23], [-11.54, 0.55, 26.27], [-13.75, 1.17, 25.97], [-12.87, 4.15, 25.87]], "largest_force_eV_per_A": 0.047}, "run_times": ["structure search with the learned potential PET-MAD and D3 (228 atoms): 659 s on 16 vCPUs (AMD EPYC).", "r²SCAN+rVV10 potentials and edges of a bulk crystal in our DFT code (4 atoms): 4 s on 16 vCPUs (AMD EPYC).", "HSE06 band edges of a bulk crystal in our DFT code (4 atoms): 8 s on 16 vCPUs (Intel Xeon).", "r²SCAN+rVV10 relaxation of a slab in our DFT code, 3 runs (84 to 228 atoms): 83 to 956 s each on 16 vCPUs (AMD EPYC).", "r²SCAN+rVV10 single point of a slab in our DFT code, 3 runs (84 to 228 atoms): 55 to 210 s each on 16 vCPUs (AMD EPYC)."]}